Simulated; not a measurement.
{"formula": "SnSb11", "space_group": "P3m1", "property": "orbital make-up of the electronic states", "method": {"name": "r²SCAN+rVV10, with Löwdin's projections of the states", "program": "our DFT code", "known_error": "In our tests on 61 crystals, our DFT code and VASP agreed within 0.05 eV on a centre and 1 point on a share nine times in ten, but another choice of orbitals often changes a share by 10 to 60% of itself, and typically moves a centre by 0.1 eV, or by 0.3 for an early metal's d and 0.7 for a metal's p."}, "notes": ["Our DFT code projects the states on free atoms' orbitals, made orthogonal by Löwdin's method, and our own script averages over energy, so counts and shares are approximate.", "A shell's centre is the mean energy of the middle 80% of its filled states, over all its element's atoms, and its marks are the means around their 10% and 90% points. Its count includes its share of the bonds, so a formally empty shell has one too.", "Energies are from the Fermi level, and states are counted down to −17 eV. A shell may have gaps between its marks, so its centre is a mean and needn't be a level. Weight in a distant band can pull a mark far out, and the centre too.", "Densities of states are of both spins, and are converged to about 5%, except beside narrow peaks and in dips. Those at the Fermi level are averaged over about 0.1 eV, so beside a steep edge they take in its tail.", "The rest of the states lies in shells that aren't named, such as most elements' outer s, or in no orbital, as between the atoms.", "These states are calculated without spin–orbit coupling, which would split Sb 5p and Sn 5p."], "values": {"filled_shells": {"Sn 5s": {"electrons_per_atom": 1.6, "centre_eV": -6.82, "lower_mark_eV": -10.5, "upper_mark_eV": -2.1}, "Sn 5p": {"electrons_per_atom": 2.5, "centre_eV": -3.08, "lower_mark_eV": -9.4, "upper_mark_eV": -0.6}, "Sb 5s": {"electrons_per_atom": 1.8, "centre_eV": -9.23, "lower_mark_eV": -11.8, "upper_mark_eV": -3.9}, "Sb 5p": {"electrons_per_atom": 3.2, "centre_eV": -3.18, "lower_mark_eV": -7.9, "upper_mark_eV": -0.9}}, "states_at_the_fermi_level_per_eV_per_atom": 0.25, "mean_states_per_eV_per_atom_in_ranges_from_the_fermi_level": {"−1.5 to 0 eV": 0.47, "−0.3 to 0 eV": 0.3, "0 to 0.3 eV": 0.19, "0 to 1.5 eV": 0.41}, "shares_at_the_fermi_level_percent": {"Sb 5p": 74, "Sb 5s": 13, "Sn 5p": 8, "Sn 5s": 2, "the rest": 3}, "states_at_the_fermi_level_per_eV_per_atom_of_its_element": {"Sn 5s": 0.071, "Sn 5p": 0.25, "Sb 5s": 0.036, "Sb 5p": 0.2}}, "structure": {"cell": {"a": 4.291, "c": 22.891}, "sites": [["Sn", "1a", 0, 0, 0], ["Sb", "1a", 0, 0, 0.2324], ["Sb", "1a", 0, 0, 0.5006], ["Sb", "1a", 0, 0, 0.7346], ["Sb", "1b", "1/3", "2/3", 0.064], ["Sb", "1b", "1/3", "2/3", 0.3334], ["Sb", "1b", "1/3", "2/3", 0.5678], ["Sb", "1b", "1/3", "2/3", 0.8342], ["Sb", "1c", "2/3", "1/3", 0.1648], ["Sb", "1c", "2/3", "1/3", 0.4007], ["Sb", "1c", "2/3", "1/3", 0.6673], ["Sb", "1c", "2/3", "1/3", 0.9023]], "relaxed_in": "r²SCAN+rVV10", "starting_structure": "a guess, made by putting other elements into another crystal's structure, and relaxing or resizing it with learned potentials"}, "ground_state": {"method": "r²SCAN+rVV10", "program": "our DFT code", "energy_above_hull_meV_per_atom": 6, "magnetic_order": "none"}, "notes_on_the_results": {"notes": ["Within 1.5 eV of the Fermi level the density of states, per eV and atom and averaged over about 0.1 eV, is highest (0.80) at +1.15 eV. Within 1.5 eV of the Fermi level it is lowest (0.096) at +0.40 eV."]}, "run_times": {"this_property": ["Our DFT code, r²SCAN+rVV10 single point with density of states (12 atoms, 300 k-points, 972-point k-mesh for the density of states): 58 s on 16 vCPUs (AMD EPYC)."]}}